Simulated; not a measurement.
{"property": "cleavage", "host": "SrF2", "host_structure": "fluorite-type", "plane": "(2 1 1)", "series": ["The cleavage of fluorite-type SrF2", "The cleavage of fluorite-type crystals on (2 1 1)"], "definition": "The work of separation is the energy to part the crystal at a cut, per unit area, and so is the sum of the two new faces' energies. The rigid one moves the two sides apart with no atom relaxed, and the traction is its slope with the opening. The cut is the one with the lowest relaxed work that was found in the plane's own cell, and the lowest work also counts any wider cell that was searched. Griffith's toughness is the stress intensity at which a sharp mode-I crack on this plane releases the lowest work, by anisotropic elasticity in plane strain. It is given as a range over the directions of the crack's front. It leaves out lattice trapping and plastic flow, so a ductile metal's real toughness is far higher. The z axis is the plane's normal, so a slab's upper face is (2 1 1).", "method": "r²SCAN in VASP 6.6.1 (a patched build), on 39 atoms that are 15.4 Å thick, in a cell of 4.09 × 10.03 Å, with about 12.5 Å of vacuum once they're apart. The learned potential PET-MAD ranked 4 cuts of the plane's own cell, and searched the lowest for other forms, in 40 relaxations from shakes and bursts of heat. It searched 3 doubled cells likewise, for reconstructions and stepped cuts, in 2294 more. r²SCAN then relaxed the starts that are listed, and every value and structure here is DFT's. No atom was added or removed, and a reconstruction of a longer period would be missed. Proposed forms in which a layer peels off were left out, since in a metastable crystal they begin another phase. So were clean faces on which the search's heat or hard shakes had put an atom on another element's site, or sunk one metal below another, which takes diffusion. The slab's middle, with 9 of its atoms, was held as in the crystal. The rest was relaxed on 6 k-points, and the energy is on 12 k-points, with Gaussian smearing of 0.07 eV and, where its faces differ, a dipole correction. A relaxation had that only if the slab has a gap and its two vacuum levels differ by over 1 eV. The closed cell has the same points in the plane, and its cut was opened by lengthening its third vector. All values are from plane waves to 600 eV and the PAW datasets Sr_sv_GW and F_GW_new. Stresses were corrected for the basis's Pulay stress. Moments, parallel on each face, were tried on the atoms that lose bonds, in the rigid cut and in any low slab with a gap under 0.6 eV. A magnetic state is given if it's over 4 meV lower, so where moments are just setting in, a traction can be too high by a few per cent of the peak. PBEsol and r²SCAN+rVV10 repeated the key energies, and the traction at r²SCAN's peak, as single points on its structures, strained to their own lattices, but for r²SCAN+rVV10, which is on r²SCAN's. HSE06 repeated the relaxed work on the unstrained structures and 6 k-points, with r²SCAN's change to the finer mesh added. The other functionals had the starting moments of r²SCAN's magnetic states, and tried no others. Bader's charges are from critic2. Neighbours are listed out to 3.06 Å, or to 1.22 times the nearest one's distance if that is more, and gaps are those on the k-mesh. There is no spin–orbit coupling, zero-point motion or temperature.", "known_errors": "On the cases calculated so far, the main method missed its check against published measurements, most of them taken from abstracts or at second hand: Griffith's toughness was off by 31% (0.18 MPa√m) at the median of 37 measured planes of brittle crystals, and too low in 25, and the order was right in 92% of the pairs whose measurements differ by over 30%. The plane of lowest toughness was one that is seen to cleave most readily in 36 of 47 crystals. In a sample of planes, a finer k-mesh or a thicker slab moved the work by under 1%, but by 3% where a face reconstructs deeply. Single points in a second code, our DFT code, on the same structures gave most works within 2%, and all within about 4%. With dispersion a slab still attracts its images: twice the vacuum raised such functionals' works by up to 0.013 J/m², which is 3% of a layered crystal's. A harder search of the wider cells was then added wherever a wider form competes, except in metallic elements, but such a plane may have a still lower one. The traction is that of the cut of the lowest rigid work, and on the learned potential another cut's peak is over 10% lower in 4% of planes.", "doubts": ["Some of these results are doubtful; see the notes after them."], "rigid_work_of_separation_J_per_m2": {"r2SCAN": 2.42, "PBEsol": 2.26, "r2SCAN+rVV10": 2.63}, "relaxed_work_of_separation_J_per_m2": {"r2SCAN": 1.344, "PBEsol": 1.176, "r2SCAN+rVV10": 1.57, "HSE06": 1.12}, "agreement_on_the_lowest_work": "The methods span 0.45 J/m², or 35% of their mean size.", "peak_traction_GPa": {"r2SCAN": 12.0, "PBEsol": 11.2, "r2SCAN+rVV10": 12.9}, "agreement_on_the_traction": "The methods span 1.7 GPa, or 14% of their mean size.", "opening_at_the_peak_r2SCAN_ang": 0.68, "Griffith_toughness_r2SCAN_MPa_sqrt_m": [0.366, 0.368], "stiffness_along_the_normal_r2SCAN_GPa": 121, "cut": {"bonds_broken_in_the_cell": "8 Sr–F of 2.51 Å, 8 F–F of 2.89 Å", "outermost_atoms": "1 Sr + 2 F on both faces", "gap_between_its_atomic_planes_ang": 1.18, "bonds_broken_per_nm2": 39.0, "rigid_work_per_broken_bond_r2SCAN_eV": 0.39}, "perfect_crystal_r2SCAN": {"space_group": "Fm-3m (225)", "conventional_cell_to_which_the_indices_refer": {"a_ang": 5.789}, "gap_eV": 7.6, "atoms": [{"element": "Sr", "neighbours_ang": "8 F at 2.507", "bader_charge_e": 1.72}, {"element": "F", "neighbours_ang": "4 Sr at 2.507, 6 F at 2.894", "bader_charge_e": -0.86}]}, "rigid_opening_r2SCAN": {"columns": ["opening_ang", "energy_J_per_m2", "traction_GPa", "gap_eV"], "rows": ["0 | 0.0 | 0.01 | 7.62", "0.15 | 0.052 | 6.28 | 7.52", "0.3 | 0.174 | 9.75 | 7.33", "0.45 | 0.334 | 11.4 | 7.1", "0.6 | 0.511 | 11.9 | 6.87", "0.68 | 0.607 | 12.0 | 6.74", "0.8 | 0.75 | 11.8 | 6.55", "1.05 | 1.031 | 10.7 | 6.16", "1.4 | 1.367 | 8.57 | 5.64", "1.9 | 1.723 | 5.84 | 5.03", "2.6 | 2.03 | 3.19 | 4.44", "3.6 | 2.243 | 1.35 | 4.01", "apart | 2.425 | – | 3.68"]}, "starts_on_the_coarser_mesh_r2SCAN": [{"start": "the rigid cut", "work_J_per_m2": 1.76}, {"start": "the potential's lowest", "work_J_per_m2": 1.34, "ended": "as the one given"}, {"start": "a shake of the best", "work_J_per_m2": 1.34}], "relaxed_slab_r2SCAN": {"slab_gap_eV": 6.31, "ionisation_energy_of_the_highest_filled_level_which_may_be_a_surface_state_eV": 7.88, "outermost_atoms_of_either_face": [{"element": "F", "depth_ang": 0.0, "moved_outwards_ang": 1.03, "moved_sideways_ang": 2.88, "neighbours_ang": "2 Sr at 2.361, 1 F at 2.725", "bader_charge_e": -0.86}, {"element": "Sr", "depth_ang": 0.94, "moved_outwards_ang": 0.09, "moved_sideways_ang": 0.23, "neighbours_ang": "2 F at 2.361, 1 F at 2.423, 1 F at 2.512, 2 F at 2.570", "bader_charge_e": 1.72}, {"element": "F", "depth_ang": 1.05, "moved_outwards_ang": -0.03, "moved_sideways_ang": 0.15, "neighbours_ang": "1 Sr at 2.423, 2 Sr at 2.481, 1 F at 2.840, 2 F at 2.926", "bader_charge_e": -0.86}, {"element": "Sr", "depth_ang": 2.24, "moved_outwards_ang": -0.03, "moved_sideways_ang": 0.06, "neighbours_ang": "1 F at 2.428, 1 F at 2.462, 2 F at 2.481, 2 F at 2.501, 1 F at 2.522", "bader_charge_e": 1.72}, {"element": "F", "depth_ang": 2.29, "moved_outwards_ang": -0.08, "moved_sideways_ang": 0.02, "neighbours_ang": "3 Sr at 2.463, 1 F at 2.846, 2 F at 2.893", "bader_charge_e": -0.86}], "structure": {"cell_ang": [[4.093, 0.0, 0.0], [0.0, 10.026, 0.0], [0.0, 0.0, 26.7]], "atoms_ang": ["Sr 4.094 -6.916 6.163", "F 0.001 0.689 6.277", "F -6.139 13.845 5.223", "Sr 6.141 -10.089 7.461", "F 2.047 -2.524 7.511", "F -6.139 12.390 7.528", "Sr 8.187 -13.322 8.643", "F 4.094 -5.765 8.396", "F -4.092 9.186 8.670", "Sr 10.234 -16.698 9.737", "F 6.141 -9.208 9.824", "F -2.046 5.832 9.816", "Sr 12.280 -20.034 10.987", "F 8.187 -12.537 10.978", "F 0.001 2.557 10.921", "Sr 14.327 -23.394 12.159", "F 10.234 -15.874 12.159", "F 2.047 -0.835 12.159", "Sr 16.374 -26.736 13.340", "F 12.280 -19.217 13.340", "F 4.094 -4.177 13.340", "Sr 18.420 -30.078 14.522", "F 14.327 -22.559 14.522", "F 6.141 -7.519 14.522", "Sr 20.467 -33.439 15.693", "F 16.374 -25.951 15.760", "F 8.187 -10.857 15.703", "Sr 22.513 -36.774 16.943", "F 18.420 -29.226 16.864", "F 10.234 -14.186 16.856", "Sr 24.560 -40.150 18.038", "F 20.467 -32.580 18.011", "F 12.280 -17.628 18.284", "Sr 26.607 -43.383 19.219", "F 22.513 -35.784 19.152", "F 14.327 -20.869 19.170", "Sr 28.653 -46.556 20.517", "F 22.513 -37.239 21.457", "F 16.374 -24.083 20.404"]}}, "notes_on_the_results": {"doubts": ["Even in the plane's own cell, the clean faces are a reconstruction that the search found, and which may need heat to form. Relaxed as they were cut, their work without spin is 0.41 J/m², or 31%, higher."]}, "run_times": ["r²SCAN relaxation of the crystal, in VASP (3 atoms): 103 s on 16 vCPUs (AMD EPYC).", "a search of cuts and their faces on the learned potential PET-MAD (39 atoms): 196 s on 16 vCPUs (AMD EPYC).", "r²SCAN relaxation of a slab, in VASP, 2 runs (39 atoms): 981 to 3,548 s each on 32 vCPUs (AMD EPYC).", "r²SCAN relaxation of a slab, from a shake, in VASP (39 atoms): 2,502 s on 32 vCPUs (AMD EPYC).", "r²SCAN single point of the closed cell, in VASP, 2 runs (39 atoms): 143 to 197 s each on 32 vCPUs (AMD EPYC).", "r²SCAN single point of a slab, in VASP, 3 runs (39 atoms): 322 to 1,071 s each on 32 vCPUs (Intel Xeon).", "r²SCAN single point of a partly opened cut, in VASP, 11 runs (39 atoms): 212 to 498 s each on 32 vCPUs (AMD EPYC, Intel Xeon).", "PBEsol relaxation of the crystal, in VASP (3 atoms): 14 s on 16 vCPUs (AMD EPYC).", "PBEsol single point of the closed cell, in VASP (39 atoms): 150 s on 32 vCPUs (AMD EPYC).", "PBEsol single point of a slab, in VASP, 2 runs (39 atoms): 301 to 353 s each on 32 vCPUs (AMD EPYC, Intel Xeon).", "PBEsol single point of a partly opened cut, in VASP (39 atoms): 265 s on 32 vCPUs (AMD EPYC).", "r²SCAN+rVV10 single point of the closed cell, in VASP (39 atoms): 207 s on 32 vCPUs (AMD EPYC).", "r²SCAN+rVV10 single point of a slab, in VASP, 2 runs (39 atoms): 549 to 566 s each on 32 vCPUs (AMD EPYC).", "r²SCAN+rVV10 single point of a partly opened cut, in VASP (39 atoms): 320 s on 32 vCPUs (AMD EPYC).", "HSE06 single point of the closed cell, in VASP (39 atoms): 1,947 s on 32 vCPUs (AMD EPYC).", "HSE06 single point of a slab, in VASP (39 atoms): 3,298 s on 32 vCPUs (AMD EPYC).", "a search of faces in a wider cell on the learned potential PET-MAD, 6 runs (78 atoms): 1,336 to 5,788 s each on 16 vCPUs (AMD EPYC, Intel Xeon).", "r²SCAN phonons and stiffness of the unstrained crystal, in VASP (24 atoms): 442 s on 32 vCPUs (AMD EPYC)."]}